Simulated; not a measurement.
{"property": "nucleation of a metal on a surface: a small cluster", "metal": "Ru", "atoms": 3, "substrate": "bare Si(100), with buckled dimers (p(2×2))", "series": ["Ru clusters on bare Si(100), with buckled dimers (p(2×2)), by the number of atoms", "Clusters of 3 atoms on bare Si(100), with buckled dimers (p(2×2)), by the metal", "Clusters of 3 Ru atoms, by the substrate"], "slab": "The slab was cut from the bulk crystal, with 7 atomic layers and an H-capped back. The lowest 2 layers and their H are held. Its cell has 72 atoms. The p(2×2) buckling stands in for the real face's closely related c(4×2).", "method": "Plane-wave PAW DFT, with a dipole correction, a 2×2 k-mesh shifted off Γ and 0.03 eV of Gaussian smearing, from which the energies are extrapolated to none. r²SCAN+rVV10 (cutoff 510 eV) chose the structures. PBEsol (510 eV) and rev-vdW-DF2 (510 eV) relaxed those again wherever they give a value, with no wider search. All are on r²SCAN+rVV10's lattice. In the DFT code each final energy had a search for lower electronic states with collinear spins, which doesn't try every magnetic order. There is no spin–orbit, zero-point or thermal term, and no vibrations were calculated. The free atom is in each method's lowest state, which needn't be the real atom's.", "search": "The learned potentials PET-MAD-S v1.6.0 and PET-OMat-S v1.0.0 (with D3) and a third one relaxed 594 random, grown and altered starts, some of them as deep as the lone adatom, and any that split or came within 4.3 Å of its periodic image was dropped. r²SCAN+rVV10 at 450 eV on a 1×1 k-mesh shifted off Γ began to relax 17 of their low structures, and went on with 6, of which 2 had the full settings. A potential also chose some of the relaxations' steps, but every structure here ends on DFT's own forces (at most 0.06 eV/Å, or 0.08 in the other relaxed methods). The lone adatom was relaxed from a structure that another search had found.", "definitions": "On the learned potentials most of this metal's clusters break bonds of this surface, so flat and heaped ones aren't compared. The energies are of the lowest structure that was met by relaxing clusters onto the surface, and include any reaction, so the binding against free atoms is only a lower bound. A positive binding is a gain.", "known_errors": "This method missed our own marks against measurements. In r²SCAN+rVV10, dimers' binding on metals had a median error of 47% (0.09 eV; always guessing the measured median gives 34%), too strong in 6 of 14, with the right sign in 10 of 11 changes over 0.1 eV. Lone atoms' binding, nearly all on metals, had a median error of 26% (0.53 eV; always guessing the measured median gives 15%), too strong in 21 of 26, with the right sign in 48 of 62 changes over 0.1 eV. Whether the flat cluster of six is the lower gave the observed wetting in 50 of 59 pairs, and wrongly said 'wets' in 9 and 'does not wet' in 0, while guessing that metals alone are wetted gets 50. No nitride, silica or passivated face was among these. A search of twice the effort from another seed, on 5 random pairs of this sort, ended over 0.1 eV lower for 3 of 10 structures and as much higher for 1 (by at most 0.6 eV, or 4% of that one's binding against free atoms).", "doubts": ["Some of these results are doubtful; see the notes after them."], "energies_eV": {"binding per atom, against lone adatoms": {"r²SCAN+rVV10": -0.85, "PBEsol": -0.82, "rev-vdW-DF2": -0.74}, "energy per atom over the bulk metal": {"r²SCAN+rVV10": 0.04, "PBEsol": -0.23, "rev-vdW-DF2": 0.2}, "binding per atom, against free atoms": {"r²SCAN+rVV10": 6.63, "PBEsol": 8.0, "rev-vdW-DF2": 6.96}}, "agreement_on_the_sign": {"binding per atom, against lone adatoms": "all 3 methods agree"}, "structures_in_r²SCAN+rVV10": {"surface_cell_ang": [[10.87, 0.0], [0.0, 10.87]], "lowest": {"shape": "planar", "distances_between_neighbours_ang": [2.77, 2.78], "each_atom's_nearest_in_the_slab_ang": ["Si 2.37, Si 2.46, Si 2.47, Si 2.48, Si 2.53, Si 2.54", "Si 2.34, Si 2.39, Si 2.42, Si 2.42, Si 2.44, Si 2.66", "Si 2.33, Si 2.36, Si 2.39, Si 2.45, Si 2.47, Si 2.64"], "heights_over_the_clean_slab's_highest_atom_but_H_ang": [-1.74, -2.66, -4.31], "slab_bonds_parted": {"Si–Si": 2}, "largest_move_of_a_slab_atom_but_H_ang": 1.58, "atoms'_Hirshfeld_moments_muB": [0.0, 0.0, 0.0], "moment_of_the_cell_muB": 0.0, "highest_filled_and_lowest_empty_level_on_the_mesh_from_the_vacuum_eV": [-4.94, -4.52], "binding_within_the_cluster_lifted_off_and_frozen_eV": 3.63, "binding_of_that_frozen_cluster_to_the_slab_eV": 16.27, "distance_to_its_periodic_image_ang": 8.4, "atoms_from_its_middle_ang": ["Ru -1.59 0.54 1.16", "Ru 0.29 -1.27 0.25", "Ru 1.30 0.73 -1.41"], "nearest_slab_atoms_ang": ["Si 2.90 1.74 -2.76", "Si 2.62 -1.09 0.04", "Si 0.40 1.84 0.47", "Si -1.13 0.47 -1.17", "Si 1.35 3.12 -1.41", "Si -1.24 -1.84 1.99", "Si 0.70 0.09 2.20", "Si 1.38 -2.66 -1.40", "Si 0.05 -3.69 0.19", "Si -3.16 -1.25 0.52", "Si 0.09 -1.09 -2.54", "Si -1.64 2.96 1.63", "Si -4.05 0.67 1.73", "Si -2.62 1.64 3.31", "Si 1.42 0.43 -4.02", "Si -1.05 -0.19 3.71", "Si 4.07 0.37 -1.22"]}}, "lone_adatom": {"binding_against_the_free_atom_eV": {"r²SCAN+rVV10": 7.48, "PBEsol": 8.82, "rev-vdW-DF2": 7.7}, "in_r²SCAN+rVV10": {"each_atom's_nearest_in_the_slab_ang": ["Si 2.26, Si 2.49, Si 2.49, Si 2.58, Si 2.58"], "heights_over_the_clean_slab's_highest_atom_but_H_ang": [-1.99], "slab_bonds_parted": {"Si–Si": 2}, "largest_move_of_a_slab_atom_but_H_ang": 1.12, "atoms'_Hirshfeld_moments_muB": [0.0], "moment_of_the_cell_muB": 0.0, "highest_filled_and_lowest_empty_level_on_the_mesh_from_the_vacuum_eV": [-4.8, -4.44]}}, "free_atom's_unpaired_electrons": {"r²SCAN+rVV10": 4.0, "PBEsol": 4.0, "rev-vdW-DF2": 4.0, "HSE06+D3(BJ)": 4.0}, "bulk_metal_cohesive_energy_eV": {"r²SCAN+rVV10": 6.67, "PBEsol": 7.77, "rev-vdW-DF2": 7.16}, "clean_slab_in_r²SCAN+rVV10": {"band_edges_from_the_vacuum_on_a_2x2_mesh_through_Gamma_eV": [-5.36, -4.98]}, "other_runs": "Those of the lone adatom, the clean slab and the other references are in this pair's record of two atoms, and each smaller cluster's in its own.", "notes_on_the_results": {"doubts": ["The lone adatom lies 2.0 Å below the slab's highest atom but H, and so in the surface or a hollow of it.", "An atom of the lowest cluster of 2 lies 3.8 Å below the slab's highest atom but H, and so in the surface or a hollow of it.", "An atom of the lowest cluster lies 4.3 Å below the slab's highest atom but H, and so in the surface or a hollow of it.", "The cluster that the energies use lies wholly beneath the slab's top layer, so they say nothing of how the metal binds to this surface or wets it.", "On the learned potentials, bonds of the slab parted under 72% of the clusters of four that were let down on it. Such structures are many, so a lower one may well have been missed, for the lone adatom too.", "The program questioned the state or energy of the lone adatom in HSE06+D3(BJ) (dispersion_reference_change), the lowest cluster of 2 in HSE06+D3(BJ) (dispersion_reference_change) and the clean slab in HSE06+D3(BJ) (dispersion_reference_change)."]}, "run_times": ["relaxations with a learned potential, and not DFT, 2 runs (75 atoms): 13 to 15 s each on one shared H100.", "search for a cluster's structures on the learned potential PET-MAD-S v1.6.0 (75 atoms): 1,088 s on 8 vCPUs (AMD EPYC).", "search for a cluster's structures on the learned potential PET-OMat-S v1.0.0 (75 atoms): 823 s on 8 vCPUs (AMD EPYC).", "r²SCAN+rVV10 points of a first look at a cluster, in the DFT code, 5 runs (75 atoms): 243 to 395 s each on 8 vCPUs (AMD EPYC, Intel Xeon).", "r²SCAN+rVV10 points of a first look at a cluster (first steps chosen on PET-MAD-S v1.6.0, corrected to them), in the DFT code, 2 runs (75 atoms): 243 to 314 s each on 8 vCPUs (AMD EPYC).", "r²SCAN+rVV10 points of a first look at a cluster (first steps chosen on PET-OMat-S v1.0.0, corrected to them), in the DFT code, 2 runs (75 atoms): 201 to 209 s each on 8 vCPUs (AMD EPYC).", "r²SCAN+rVV10 points that relax a cluster (first steps chosen on PET-MAD-S v1.6.0, corrected to them), in the DFT code (75 atoms): 225 s on 8 vCPUs (AMD EPYC).", "r²SCAN+rVV10 points that relax a cluster (first steps chosen on PET-OMat-S v1.0.0, corrected to them), in the DFT code (75 atoms): 96 s on 8 vCPUs (AMD EPYC).", "r²SCAN+rVV10 points that relax a cluster, with the search for lower states (first steps chosen on PET-MAD-S v1.6.0, corrected to them), in the DFT code (75 atoms): 719 s on 16 vCPUs (AMD EPYC).", "search for a cluster's structures at the lone adatom's depth, on the learned potential PET-MAD-S v1.6.0, 2 runs (75 atoms): 118 to 131 s each on 16 vCPUs (AMD EPYC).", "search for a cluster's structures at the lone adatom's depth, on the learned potential PET-OMat-S v1.0.0, 2 runs (75 atoms): 106 to 143 s each on 16 vCPUs (AMD EPYC).", "r²SCAN+rVV10 points of a first look at a cluster (first steps chosen on PET-MAD-S v1.6.0, corrected to them), in the DFT code, 4 runs (75 atoms): 21 to 43 s each on one H100.", "r²SCAN+rVV10 points of a first look at a cluster (first steps chosen on PET-OMat-S v1.0.0, corrected to them), in the DFT code, 3 runs (75 atoms): 23 to 28 s each on one H100.", "r²SCAN+rVV10 points that relax a cluster (first steps chosen on PET-OMat-S v1.0.0, corrected to them), in the DFT code, 2 runs (75 atoms): 19 to 23 s each on one H100.", "r²SCAN+rVV10 points that relax a cluster, with the search for lower states (first steps chosen on PET-OMat-S v1.0.0, corrected to them), in the DFT code (75 atoms): 24 s on one H100.", "r²SCAN+rVV10 points that relax a cluster (first steps chosen on PET-MAD-S v1.6.0, corrected to them), in the DFT code, 2 runs (75 atoms): 21 to 34 s each on one H100.", "PBEsol points that relax a cluster, with the search for lower states (first steps chosen on PET-OMat-S v1.0.0, corrected to them), in the DFT code (75 atoms): 20 s on one H100.", "rev-vdW-DF2 points that relax a cluster, with the search for lower states (first steps chosen on PET-OMat-S v1.0.0, corrected to them), in the DFT code (75 atoms): 31 s on one H100.", "r²SCAN+rVV10 single points of a cluster lifted off its slab, with the search for lower states, in the DFT code (3 atoms): 21 s on one H100."]}